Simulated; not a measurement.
{"property": "how strain changes a point defect's energies", "host": "polar orthorhombic HfO2", "formula": "HfO2", "defect": "Mg on a site of Hf paired with Sc on a site of Hf", "symbol": "Mg_Hf–Sc_Hf", "method": "Plane-wave PAW DFT, in a supercell of 144 sites with one k-point away from Γ, Gaussian smearing of 0.01 eV and no symmetry, at 0 K and without vibrations, dispersion or spin–orbit coupling. Each charge starts from its own lowest site, structure and spin, which a search of many sites, rebonded shapes and random moves had found in r²SCAN and HSE06, without strain and with an older build. HSE06 relaxed the atoms to 0.005 eV/Å without strain, and to 0.01 at each strain of the series. DD-r²SCAN and r²SCAN each moved the atoms again, without strain. Each method has its own lattice and elastic constants, and its cutoff's middle is 510 eV in HSE06, 570 eV in DD-r²SCAN and 570 eV in r²SCAN. DD-r²SCAN is a dielectric-dependent global hybrid on r²SCAN, whose 21.2% of exact exchange is the inverse of r²SCAN's optical permittivity. Each relaxed cell was searched for lower electronic states. A strained one starts from the unstrained structure and magnetic order, so another form may come lower under strain. Dipoles come from the stress less the perfect supercell's, averaged over the defect's own symmetry. Charged formation energies have Kumagai and Oba's correction, with r²SCAN's static permittivity and its slope in the strain. Their dipoles take the band edge's own slope, in place of the program's estimated offset.", "known_error": "Against measurements, and as a share of their mean size, HSE06 missed the volumes of 12 dopants in Si, Ge, GaAs and diamond by 20% on average, the pressure shifts of 16 levels in Si, Ge, GaAs and InP by 19%, and the traceless dipoles of 6 defects in Si and diamond by 26%, with every clear sign right. Most of those levels' shifts are largely the band's own. No other host was checked, and so no oxide or nitride.", "definitions": "Strain and stress are positive in tension. The conventional cell's a lies along x and its b in the plane of x and y, and tensors are listed as xx, yy, zz, yz, xz and xy. The elastic dipole is minus the formation energy's slope in the strain, with the atoms' chemical potentials fixed. The relaxation volume is that energy's slope in the pressure, where 1 Å³ is 6.24 meV/GPa. It's the crystal's change of volume at a fixed number of sites. An atom's listed neighbours are only its nearest, and may leave out bonds that are over about a tenth longer. A charged defect's values depend on where its electrons go, and have the Fermi level tied to the valence band's top unless they name the conduction band. Where a strain splits either edge, dipoles and slopes take its mean, while the series takes the highest valence state and the lowest conduction one. Under biaxial strain the crystal is a film on the named plane with a free face, and under uniaxial stress a bar along the named direction with free sides, both by linear elasticity. The values hold only for the printed form and its copies under the host's symmetry. Any form on an unlike site or along an unlike bond wasn't strained, though it can lie close in energy and have slopes of the other sign.", "notes": ["At the charge -3: In the search this pair lay above its separated parts at every Fermi level, so it isn't bound, and would last only while they can't move.", "By the search it can also take the charge 0 and +1, at which it wasn't strained."], "host_crystal": {"space_group": "Pca2_1", "a_b_c_Å": {"HSE06": [5.245, 5.034, 5.061], "DD-r²SCAN": [5.226, 5.017, 5.043], "r²SCAN": [5.246, 5.03, 5.059]}, "volume_per_atom_Å3": {"HSE06": 11.14, "DD-r²SCAN": 11.02, "r²SCAN": 11.12}, "bulk_modulus_GPa": {"HSE06": 222, "DD-r²SCAN": 235, "r²SCAN": 223}, "elastic_constants_in_HSE06_GPa": {"C11": 384, "C12": 146, "C13": 108, "C22": 425, "C23": 134, "C33": 416, "C44": 100, "C55": 93, "C66": 137}, "band_gap_eV": {"HSE06": 6.09, "DD-r²SCAN": 6.9, "r²SCAN": 4.94}, "gap_under_pressure_meV_per_GPa": {"HSE06": 8.8, "DD-r²SCAN": 11.3, "r²SCAN": 11.1}, "dipole_to_add_per_unit_charge_for_the_conduction_band_in_HSE06_eV": [-0.1, 2.9, 3.4, 0.0, 0.0, 0.0]}, "states": [{"charge": -1, "net_spin_μB": 0, "structure_in_HSE06": {"point_group_within_0.1_Å": "1", "in_words": "One Sc has 6 O at 2.01 to 2.26 Å, and lies 0.18 Å from a site of Hf, which in the perfect crystal has 7 neighbours at a mean 2.15 Å. One Mg has 7 O at 1.97 to 2.36 Å, and lies 0.31 Å from a site of Hf, which in the perfect crystal has 7 neighbours at a mean 2.15 Å. One O lies between the sites, with 1 O at 1.46 Å, 1 Mg at 1.97 Å and 1 Hf at 2.19 Å. A site of O, which in the perfect crystal has 3 neighbours at a mean 2.10 Å, is empty, with 1 Hf at 2.24 Å, 1 Sc at 2.31 Å and 1 Mg at 2.31 Å from its middle. The host's other largest moves are O by 0.34 Å.", "nearest_atoms_Å": ["Mg 0.89 -1.65 0.50", "O 0.95 0.03 -0.54", "Sc -1.87 1.32 0.42", "O 2.39 -0.21 -0.53", "O -0.54 -2.44 1.60", "O -3.18 2.29 1.59", "O -2.52 -0.41 -0.41", "O 2.14 -2.83 1.62", "O -1.17 0.27 2.12", "O -0.64 2.43 -0.95", "O 2.00 -2.78 -0.98", "O 1.45 -0.43 2.24", "Hf 0.65 1.29 -2.30", "O -0.52 2.66 1.58", "O -3.36 2.31 -0.96", "O -0.74 -2.47 -1.00"]}, "Bader_charges_and_volumes_in_HSE06": "Sc +2.17 e and 8.7 Å³; Mg +1.77 e and 4.7 Å³; O -0.76 e and 12.4 Å³; the perfect host's Hf +2.78 e and 9.7 Å³; the perfect host's O -1.39 e and 11.9 Å³", "elastic_dipole_eV": {"HSE06": [-5.0, 6.2, 9.6, 1.3, -2.4, 0.8], "DD-r²SCAN": [-5.2, 6.3, 9.8, 1.2, -2.5, 0.9], "r²SCAN": [-5.3, 6.2, 9.7, 1.1, -2.4, 0.9]}, "relaxation_volume_Å3": {"HSE06": 2.3, "DD-r²SCAN": 2.4, "r²SCAN": 2.4}, "relaxation_volume_with_the_Fermi_level_at_the_conduction_band_Å3": {"HSE06": 0.9, "DD-r²SCAN": 0.6, "r²SCAN": 0.6}, "slopes_of_the_formation_energy": {"meV_per_%_of_biaxial_strain": {"(0 0 1)": {"HSE06": 43, "DD-r²SCAN": 48, "r²SCAN": 49}}, "meV_per_%_of_strain_under_uniaxial_stress": {"[1 0 0]": {"HSE06": 84, "DD-r²SCAN": 89, "r²SCAN": 88}}}}, {"charge": -3, "net_spin_μB": 0, "structure_in_HSE06": {"point_group_within_0.1_Å": "1", "in_words": "One Sc has 7 O at 2.05 to 2.27 Å, and lies on a site of Hf, which in the perfect crystal has 7 neighbours at a mean 2.15 Å. One Mg has 6 O at 2.06 to 2.33 Å, and lies 0.15 Å from a site of Hf, which in the perfect crystal has 7 neighbours at a mean 2.15 Å.", "nearest_atoms_Å": ["Mg 1.48 0.04 -1.20", "Sc -1.48 -0.04 1.20", "O 0.55 1.65 -2.06", "O -0.63 1.69 0.51", "O 0.07 -1.05 -0.11", "O 2.02 0.97 0.62", "O -0.08 -1.01 2.47", "O 3.21 0.99 -2.08", "O -3.26 0.98 0.46", "O -2.60 -1.43 -0.07", "O -2.04 0.97 3.08", "O 2.72 -1.42 -0.03", "O -2.73 -1.41 2.49", "O 2.56 -1.47 -2.62"]}, "Bader_charges_and_volumes_in_HSE06": "Sc +2.18 e and 8.3 Å³; Mg +1.77 e and 4.9 Å³", "elastic_dipole_eV": {"HSE06": [0.4, 9.7, 9.0, 0.9, 0.8, 0.3], "DD-r²SCAN": [0.7, 10.1, 9.4, 0.9, 0.9, 0.3], "r²SCAN": [0.5, 9.3, 9.1, 0.8, 0.8, 0.3]}, "relaxation_volume_Å3": {"HSE06": 4.3, "DD-r²SCAN": 4.5, "r²SCAN": 4.4}, "relaxation_volume_with_the_Fermi_level_at_the_conduction_band_Å3": {"HSE06": 0.1, "DD-r²SCAN": -1.0, "r²SCAN": -1.0}, "slopes_of_the_formation_energy": {"meV_per_%_of_biaxial_strain": {"(0 0 1)": {"HSE06": -48, "DD-r²SCAN": -52, "r²SCAN": -43}}, "meV_per_%_of_strain_under_uniaxial_stress": {"[1 0 0]": {"HSE06": 39, "DD-r²SCAN": 40, "r²SCAN": 39}}}}], "levels": [{"transition": "(-1/-3)", "notes": ["These charges' lowest forms are different centres, on unlike sites, along unlike axes or with their parts exchanged. So this level and its shifts hold only if the defect can move from one to the other."], "above_the_valence_band_eV": {"HSE06": 1.71, "DD-r²SCAN": 2.01, "r²SCAN": 0.82}, "growth_of_its_distance_from_the_valence_band_meV_per_GPa": {"HSE06": 6, "DD-r²SCAN": 6, "r²SCAN": 6}, "growth_of_its_distance_from_the_conduction_band_meV_per_GPa": {"HSE06": 3, "DD-r²SCAN": 5, "r²SCAN": 5}}], "agreement_of_the_methods": "Each of the defect's volumes and slopes has 3 methods. Of the 10 that aren't close to zero, they differ on the sign of 1 (the volume of the charge -3 at the conduction band), and their range is a median 9% of the largest size. They agree on the order of the charges' volumes.", "series_in_HSE06": {"hydrostatic_pressure": {"volume_change_%": [-1.5, 0.0, 1.5], "pressure_GPa": [3.48, 0.0, -3.15], "band_gap_eV": [6.121, 6.085, 6.062], "charge_-1": {"change_in_formation_energy_meV": [46, 0, -50], "mean_distance_from_Sc_to_its_5_nearest_O_Å": [2.098, 2.107, 2.115], "mean_distance_from_Mg_to_its_5_nearest_O_Å": [2.067, 2.073, 2.078]}, "charge_-3": {"change_in_formation_energy_meV": [90, 0, -92], "mean_distance_from_Sc_to_its_7_nearest_O_Å": [2.171, 2.183, 2.196], "mean_distance_from_Mg_to_its_5_nearest_O_Å": [2.122, 2.133, 2.143]}, "(-1/-3)_between_different_centres_above_the_valence_band_eV": [1.727, 1.705, 1.684]}, "biaxial_strain_on_(0 0 1)": {"strain_%": [-2.0, -1.0, 0.0, 1.0, 2.0], "stress_GPa": [-10.51, -5.04, 0.0, 4.52, 8.34], "volume_change_per_unit_strain": 1.42, "band_gap_eV": [6.093, 6.098, 6.085, 6.081, 6.102], "rise_of_the_valence_top_beyond_its_mean_slope_meV": [17, -2, 0, -3, -18], "charge_-1": {"change_in_formation_energy_meV": [-151, -52, 0, 34, 61], "mean_distance_from_Sc_to_its_5_nearest_O_Å": [2.091, 2.099, 2.107, 2.114, 2.121], "mean_distance_from_Mg_to_its_5_nearest_O_Å": [2.068, 2.071, 2.073, 2.073, 2.072]}, "charge_-3": {"change_in_formation_energy_meV": [-20, 39, 0, -60, -123], "mean_distance_from_Sc_to_its_7_nearest_O_Å": [2.16, 2.171, 2.183, 2.196, 2.209], "mean_distance_from_Mg_to_its_5_nearest_O_Å": [2.111, 2.122, 2.133, 2.144, 2.154]}, "(-1/-3)_between_different_centres_above_the_valence_band_eV": [1.771, 1.75, 1.705, 1.658, 1.613]}, "uniaxial_stress_along_[1 0 0]": {"strain_%": [-1.0, 0.0, 1.0], "stress_GPa": [-3.36, 0.0, 3.11], "volume_change_per_unit_strain": 0.54, "band_gap_eV": [6.071, 6.085, 6.102], "charge_-1": {"change_in_formation_energy_meV": [-87, 0, 81], "mean_distance_from_Sc_to_its_5_nearest_O_Å": [2.106, 2.107, 2.107], "mean_distance_from_Mg_to_its_5_nearest_O_Å": [2.075, 2.073, 2.07]}, "charge_-3": {"change_in_formation_energy_meV": [-46, 0, 33], "mean_distance_from_Sc_to_its_7_nearest_O_Å": [2.179, 2.183, 2.188], "mean_distance_from_Mg_to_its_5_nearest_O_Å": [2.132, 2.133, 2.133]}, "(-1/-3)_between_different_centres_above_the_valence_band_eV": [1.726, 1.705, 1.681]}}, "run_times": ["HSE06 relaxation and search for lower states of the perfect supercell, in the DFT code (144 atoms): 43 s on one H200.", "HSE06 relaxation and search for lower states, in the DFT code, 2 runs (144 atoms): 42 to 48 s each on one H100.", "HSE06 relaxations and searches for lower states under strain of the perfect supercell, in the DFT code, 3 runs (144 atoms): 71 to 142 s each on one H200.", "HSE06 relaxations and searches for lower states under strain, in the DFT code, 2 runs (144 atoms): 274 to 334 s each on one H100.", "DD-r²SCAN relaxation and search for lower states of the perfect supercell, in the DFT code (144 atoms): 57 s on one H100.", "DD-r²SCAN relaxation and search for lower states, in the DFT code, 2 runs (144 atoms): 53 to 60 s each on one H100.", "r²SCAN relaxation and search for lower states of the perfect supercell, in the DFT code (144 atoms): 171 s on 16 vCPUs (AMD EPYC).", "r²SCAN relaxation and search for lower states, in the DFT code, 2 runs (144 atoms): 261 to 262 s each on 16 vCPUs (AMD EPYC 9755, Intel Xeon 6975P-C)."]}